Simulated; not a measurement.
{"formula": "Mg3Ni2Zn", "space_group": "Fd-3m", "property": "plasma frequency and Fermi velocity", "method": {"name": "r²SCAN", "program": "The DFT code and BoltzTraP2 26.3.1", "known_error": "In our tests on 28 metals, its plasma frequencies missed the measured ones by 13% in the median and were mostly too high, most of all in the magnets Fe and FeSn, at 1.7 and 2.6 times the measured."}, "notes": ["BoltzTraP2 interpolated the bands from 2600 irreducible k-points. The sums over the Fermi surface are at 300 K, without spin–orbit coupling. The plasma frequency is Drude's, unscreened. All electrons are taken to have one mean free path λ, which isn't calculated. Correlations that make electrons heavier are left out."], "values": {"plasma_frequency_eV": 3.88, "rms_fermi_velocity_1e5_m_per_s": 3.65, "resistivity_times_mean_free_path_1e-16_ohm_m2": 13.1}, "structure": {"origin_choice": 2, "cell": {"a": 11.407}, "sites": [["Mg", "48f", 0.4269, 0.125, 0.125], ["Ni", "32e", 0.2052, 0.2052, 0.2052], ["Zn", "16c", 0, 0, 0]], "relaxed_in": "r²SCAN", "starting_structure": "a guess, made by putting other elements into another crystal's structure, and relaxing or resizing it with learned potentials"}, "ground_state": {"method": "r²SCAN", "program": "dft", "energy_above_hull_meV_per_atom": 0, "magnetic_order": "none"}, "notes_on_the_results": {"notes": ["On their own k-mesh, these sums have 0.67 states per eV and atom at the Fermi level."]}, "run_times": {"this_property": ["r²SCAN single point with band energies, 17 runs (24 atoms, 5×5×5 k-mesh): from 9 s (bands at 16 k-points) to 76 s (bands at 650 k-points) on 16 vCPUs, summing to 11 min.", "BoltzTraP2, band interpolation and Boltzmann transport, 7 runs (24 atoms, 12 bands): from 6 s (145 irreducible k-points) to 2.3 min (2,600 irreducible k-points) on 4 vCPUs (AMD EPYC), summing to 3.4 min.", "Together these used 3.3 vCPU-hours."]}}